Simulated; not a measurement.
{"series": "Adsorption of light diatomic gases on TiN(111), with a full layer of O in the places of the next N", "what_changes": "the molecule", "about": "These values are gathered from the members' own records, and the series may have further members that aren't given here. A pair of members is compared in the methods that have both. The methods disagree on it if two put it in opposite orders, each by more than any stated margin, and it's otherwise too close to tell if one is within that margin. Signs are counted likewise. A percentage is null where the mean size is within the margin. Agreement between methods doesn't show that they're right.", "quantities": [{"quantity": "adsorption energy, in eV", "methods_and_checks": ["Plane-wave PAW DFT, with one adsorbate in a periodic slab's cell. A learned potential proposed the poses, r²SCAN+rVV10 relaxed the best, and the other functionals took its lowest structure, which they relaxed again on metals and left as it was elsewhere, so another form may be lower in them. Each value is for the lowest structure found in which the adsorbate stays whole, counted from the clean slab and the free adsorbate, and is negative for binding. A member that reacted in every start, or in effect in its lowest structure, is missing. Reactions weren't searched for and no barrier was calculated, so a member with no remark on a lower product may be only metastable too. Members can also differ in their cell, as each one's coverage shows, and unlike surfaces in their slab's thickness and in how fully they're ended."], "members": [{"member": "H2", "note": "1.1 per nm²; no bond to the surface; its class is unchecked against measurements", "r²SCAN+rVV10": -0.04, "rev-vdW-DF2": -0.05, "vdW-DF2": -0.06}, {"member": "N2", "note": "1.1 per nm²; no bond to the surface; its class is unchecked against measurements", "r²SCAN+rVV10": -0.11, "rev-vdW-DF2": -0.1, "vdW-DF2": -0.12}, {"member": "CO", "note": "1.1 per nm²; no bond to the surface; its class is unchecked against measurements", "r²SCAN+rVV10": -0.13, "rev-vdW-DF2": -0.11, "vdW-DF2": -0.13}, {"member": "NO", "note": "1.1 per nm²; N bonded to the surface's Ti at 1.89 Å, with 3 Ti–N bonds of the slab opened; its class is unchecked against measurements", "r²SCAN+rVV10": -1.04, "rev-vdW-DF2": -0.92, "vdW-DF2": -1.59, "RPBE": -0.91}, {"member": "O2", "note": "1.1 per nm²; O bonded to the surface's Ti at 1.79 Å, with 3 Ti–N bonds of the slab opened; the search also met a lower product of a reaction, at -4.49 eV in r²SCAN+rVV10; its class is unchecked against measurements", "r²SCAN+rVV10": -2.19, "rev-vdW-DF2": -2.08, "vdW-DF2": -3.04, "RPBE": -2.0}], "agreement": {"margin": 0.05, "all methods": {"on_each_member's_sign": {"agree": 4, "disagree": 0, "too_close_to_tell": 1}, "on_each_pair's_order": {"agree": 8, "disagree": 0, "too_close_to_tell": 2}}, "rev-vdW-DF2 against r²SCAN+rVV10": {"on_each_member's_sign": {"agree": 4, "disagree": 0, "too_close_to_tell": 1}, "on_each_pair's_order": {"agree": 8, "disagree": 0, "too_close_to_tell": 2}, "mean_difference": 0.05, "mean_absolute_difference_as_percent_of_the_mean_size": 7.7, "mean_absolute_difference_in_changes_between_members_as_percent_of_their_mean_size": 6.9}, "vdW-DF2 against r²SCAN+rVV10": {"on_each_member's_sign": {"agree": 4, "disagree": 0, "too_close_to_tell": 1}, "on_each_pair's_order": {"agree": 9, "disagree": 0, "too_close_to_tell": 1}, "mean_difference": -0.286, "mean_absolute_difference_as_percent_of_the_mean_size": 40.7, "mean_absolute_difference_in_changes_between_members_as_percent_of_their_mean_size": 42.8}, "RPBE against r²SCAN+rVV10": {"on_each_member's_sign": {"agree": 2, "disagree": 0}, "on_each_pair's_order": {"agree": 1, "disagree": 0}, "mean_difference": 0.16, "mean_absolute_difference_as_percent_of_the_mean_size": 9.9, "mean_absolute_difference_in_changes_between_members_as_percent_of_their_mean_size": 5.2}}}]}